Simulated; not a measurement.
{"formula": "NbNi15Si4", "space_group": "P4/mmm", "property": "Bader charges", "method": {"name": "r²SCAN, with Bader's analysis of the density", "program": "our DFT code", "known_error": "In our tests on over 100 crystals, our DFT code's and VASP's mean charges of an element differed by 0.01 e in the median, and by about 0.3 e at most, in perchlorates, where our DFT code's match a calculation with all the electrons."}, "notes": ["Sites are numbered by element in the order of the structure's list, and are given only where an element's atoms differ by 0.05 e or more.", "A Bader charge is not an oxidation state: in a salt it's usually smaller, and in an alloy it also counts how the atoms share the space.", "Our own script averages the atoms' charges, and gives any maximum of the density on a bond between two like atoms of a non-metal or metalloid to those atoms.", "Electrons between the atoms, as in an electride, count as an atom's unless the density has a maximum there."], "structure": {"cell": {"a": 3.511, "c": 17.42}, "sites": [["Nb", "1a", 0, 0, 0], ["Ni", "1c", 0.5, 0.5, 0], ["Ni", "2e", 0, 0.5, 0.5], ["Ni", "2h", 0.5, 0.5, 0.2049], ["Ni", "2h", 0.5, 0.5, 0.4014], ["Ni", "4i", 0, 0.5, 0.1067], ["Ni", "4i", 0, 0.5, 0.3032], ["Si", "2g", 0, 0, 0.2078], ["Si", "2g", 0, 0, 0.4027]], "relaxed_in": "r²SCAN", "starting_structure": "a guess, made by putting other elements into a known structure and scaling its cell"}, "values": {"mean_charges_e": {"Nb": 1.28, "Ni": -0.2, "Si": 0.42}, "charges_of_unlike_sites_e": {"Ni1": -0.44, "Ni2": -0.16, "Ni3": -0.13, "Ni4": -0.12, "Ni5": -0.26, "Ni6": -0.16}, "mean_basin_volumes_Å3": {"Nb": 11.7, "Ni": 10.6, "Si": 11.0}}, "ground_state": {"method": "r²SCAN", "program": "our DFT code", "energy_above_hull_meV_per_atom": 12, "magnetic_order": "none"}, "run_times": {"this_property": ["Our DFT code, r²SCAN single point with Bader charges (20 atoms, 1,024 k-points): 84 s on 16 vCPUs (Intel Xeon)."]}}